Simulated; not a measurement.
{"formula": "CaB12C2", "space_group": "Imma", "property": "effective masses", "method": {"name": "r²SCAN without spin–orbit coupling or phonons, as the bare bands' conductivity masses, averaged over each edge's carriers at 300 K", "program": "The DFT code and BoltzTraP2 26.3.1", "known_error": "In our tests against HSE06 with spin–orbit coupling, r²SCAN's mean masses were 8% off for the electrons of 12 semiconductors and 13% off for the holes of nine, which were mostly too light."}, "notes": ["A carrier's mass is the harmonic mean over directions.", "The distance to the next band is the least at one k-point, among the states within 0.1 eV of the edge.", "Coordinates of k are in the reciprocal axes of the conventional cell.", "The remaining notes are on the crystal's structure and ground state.", "The gap in r²SCAN is typically 20 to 30% too narrow, by our tests."], "values": {"electron_mass_mₑ": 0.33, "electron_masses_by_direction_mₑ": {"along c": 0.3, "along b": 0.31, "along a": 0.4}, "electron_density_of_states_mass_mₑ": 0.53, "effective_density_of_conduction_states_at_300_K_per_cm3": 9.8e+18, "conduction_bottom_at": "zone-boundary point k = (0.5, 0, 0.5)", "distance_to_the_next_conduction_band_eV": 1.7, "hole_mass_mₑ": 1.2, "hole_masses_by_direction_mₑ": {"along a": 0.83, "along b": 1.1, "along c": 2.1}, "hole_density_of_states_mass_mₑ": 2.3, "effective_density_of_valence_states_at_300_K_per_cm3": 8.8e+19, "valence_top_at": "near k = (0.1, 1, 0.04)", "distance_to_the_next_valence_band_eV": 0.14}, "structure": {"cell": {"a": 5.6, "b": 10.02, "c": 8.032}, "sites": [["Ca", "4e", 0, 0.25, 0.1419], ["B", "8h", 0, 0.0956, 0.6779], ["B", "8h", 0, 0.1666, 0.4744], ["B", "16j", 0.1625, 0.0582, 0.3405], ["B", "16j", 0.2392, 0.0849, 0.9474], ["C", "8h", 0, 0.1614, 0.8655]], "relaxed_in": "r²SCAN", "starting_structure": "a guess, made by putting other elements into another crystal's structure, and relaxing or resizing it with learned potentials"}, "ground_state": {"method": "r²SCAN", "program": "dft", "energy_above_hull_meV_per_atom": 4, "magnetic_order": "none"}, "run_times": {"this_property": ["r²SCAN single point with band energies, 6 runs (30 atoms, 45 k-points): from 7 s (bands at 54 k-points) to 16 s (bands at 320 k-points) on 16 vCPUs (AMD EPYC), summing to 71 s.", "r²SCAN single point with band energies (30 atoms, 45 k-points, bands at 1 k-point): 9 s on 4 vCPUs (AMD EPYC).", "BoltzTraP2, band interpolation and Boltzmann transport (30 atoms, 4 bands, 625 irreducible k-points): 34 s on 4 vCPUs (AMD EPYC).", "Together these used 22 vCPU-minutes."]}}